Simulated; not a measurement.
{"material": "Fddd Sc₂Te₃(001) on P4₂/mnm MgF₂(101)", "family": "junctions of semiconductors and insulators", "design": {"substrate": "MgF2", "film": "Sc2Te3", "fit": 1}, "method": "One abrupt interface between two stoichiometric slabs in vacuum, at 0 K, with the film strained to the substrate. Indices are on the axes of each space group's standard setting. Each crystal was relaxed beforehand in r²SCAN+rVV10 in VASP. The learned potential PET-MAD ranked its faces and endings, and with D3 chose the arrangement, and but for magnetic metals and some other magnets set the film's thinning and inner displacements and each slab's far face, which DFT holds as they are. r²SCAN+rVV10 in our DFT code (PAW, 480 eV, dipole correction) relaxed up to 6 Å on each side of the interface, and the same atoms of each slab alone, for up to three pairs of endings. The values are those of the pair with the highest work of separation less the cost of its two cuts, which is the potential's less what the bare slabs gain in DFT. Band edges are those of the unstrained bulk crystals in HSE06, plus any spin–orbit shift from r²SCAN in VASP, lined up by the atoms' potentials in each slab's middle, and followed to the interface along any field there.", "check_against_measurements": {"summary": "The valence offsets were compared with published measurements on 103 pairs, whatever face was measured, and the conduction offsets on 40, many of them derived from measured gaps. They were 0.91 and 0.93 eV off (root mean square). Half of the valence offsets were within 0.38 eV, but 19 missed by over 1 eV, and the worst by 3.9 eV. Sorted afterwards, those with a face that is said to be made neutral by a partly filled plane, or with a warning of a field, did no better than predicting no change, and those with a gap of over 6 eV were about 1.2 eV off. The work and the dipole are unchecked. About a fifth of the library was added after this comparison: most of its magnets, ordered alloys and semimetals, every crystal of over 24 atoms, and those with Pr, Nd or a noble gas.", "properties": {"valence offset": {"bar": "missed, with a mean error in a change of 0.92 eV, against a bar of 0.35 and 1.76 for predicting no change", "least_change_taken_as_resolved": "0.95 eV"}, "conduction offset": {"bar": "missed, with a mean error in a change of 0.70 eV, against a bar of 0.35 and 1.42 for predicting no change", "least_change_taken_as_resolved": "0.95 eV"}}}, "warnings": ["Nothing tests how far the two crystals would react in time, or whether this interface could be grown. Other faces, endings or oxygen contents can give very different values."], "caution": "Some of these results are doubtful; see the notes after them.", "substrate": {"formula": "MgF2", "space_group": "P4_2/mnm", "lattice_lengths_A": [4.586, 4.586, 3.027], "face": "(101)", "cells_in_the_ending": 1, "outer_planes_before_relaxing": "F₂, Mg₂ at 0.8 Å, F₂ at 1.5 Å, F₂ at 2.5 Å", "on_the_relaxed_bare_face": "each element's outermost atom lies at a depth of 0.0 Å for F and 0.8 Å for Mg", "hse06_gap_eV": 9.63, "r2scan_rvv10_gap_without_spin_orbit_coupling_eV": 8.14, "spin_orbit_coupling_included": false, "bare_ionisation_energy_eV": 10.64, "bare_electron_affinity_eV": 1.01}, "film": {"formula": "Sc2Te3", "space_group": "Fddd", "lattice_lengths_A": [8.261, 11.688, 24.725], "face": "(001)", "cells_in_the_ending": 1, "outer_planes_before_relaxing": "ScTe₂, Sc₂Te₂ at 2.1 Å", "on_the_relaxed_bare_face": "each element's outermost atom lies at a depth of 0.0 Å for Te and 0.5 Å for Sc", "note": "The lattice lengths are the unstrained crystal's, and the bare levels the strained film's.", "hse06_gap_eV": 0.33, "r2scan_rvv10_gap_without_spin_orbit_coupling_eV": 0.25, "spin_orbit_coupling_included": true, "bare_ionisation_energy_eV": 4.79, "bare_electron_affinity_eV": 4.46}, "fit": "2 cells of Sc₂Te₃(001) on 4 of MgF₂(101), with [110] along [1-1-1], in 100.8 Å² and 272 atoms; the film is strained by +4.5% and −0.1% in the plane and −1.0% along its normal", "values": {"valence_offset_eV": 6.42, "conduction_offset_eV": -2.89, "work_of_separation_J_per_m2": 0.55, "shortest_distance_across_A": 2.13, "interface_dipole_eV": 0.56, "alignment": "straddling (type I), with the lower conduction edge in Sc₂Te₃ and the higher valence edge in Sc₂Te₃"}, "standard_errors": {}, "definitions": {"valence_offset_eV": "The film's valence edge less the substrate's.", "conduction_offset_eV": "The film's conduction edge less the substrate's.", "work_of_separation_J_per_m2": "The energy to part the interface into two relaxed slabs, with the film still strained.", "shortest_distance_across_A": "The shortest distance between an atom of the substrate and one of the film.", "interface_dipole_eV": "How far joining raises the film's levels against the substrate's, from where a common vacuum level puts them."}, "search": ["the learned potential PET-MAD, with D3's dispersion, relaxed 32 placings, and has a work of separation of 0.59 J/m² for this one", "MgF₂ ends, before relaxing and in one cell of its face, in F₂, Mg₂ at 0.8 Å, F₂ at 1.5 Å, F₂ at 2.5 Å", "Sc₂Te₃ ends, before relaxing and in one cell of its face, in ScTe₂, Sc₂Te₂ at 2.1 Å"], "other_endings": [], "bonding": "shortest distance across 2.13 Å (Sc–F, the film's atom first); contacts within 1.17 times their covalent radii and 0.7 Å of both atoms' shortest: Sc–F 4.0 per nm² at 2.13–2.24 Å, Te–Mg 4.0 per nm² at 2.92–2.99 Å", "structure": {"cell_A": [[4.586, 5.495, 0.0], [-9.173, 10.99, 0.0], [0.0, 0.0, 57.6]], "symbols": "F F Mg Mg F F F F Mg Mg F F F F Mg Mg F F F F Mg Mg F F F F Mg Mg F F F F Mg Mg F F F F Mg Mg F F F F Mg Mg F F F F Mg Mg F F F F Mg Mg F F F F Mg Mg F F F F Mg Mg F F F F Mg Mg F F F F Mg Mg F F F F Mg Mg F F F F Mg Mg F F F F Mg Mg F F F F Mg Mg F F F F Mg Mg F F F F Mg Mg F F F F Mg Mg F F F F Mg Mg F F F F Mg Mg F F F F Mg Mg F F F F Mg Mg F F F F Mg Mg F F F F Mg Mg F F F F Mg Mg F F F F Mg Mg F F F F Mg Mg F F F F Mg Mg F F F F Mg Mg F F Te Te Sc Sc Te Te Sc Sc Te Te Te Te Sc Sc Te Te Sc Sc Te Te Te Te Sc Sc Te Te Sc Sc Te Te Te Te Sc Sc Te Te Sc Sc Te Te Te Te Sc Sc Te Te Sc Sc Te Te Te Te Sc Sc Te Te Sc Sc Te Te Te Te Sc Sc Te Te Sc Sc Te Te Te Te Sc Sc Te Te Sc Sc Te Te", "substrate_atoms": 192, "positions_from_the_learned_potential_A": [[-3.21, 10.5, 6.99], [-3.68, 7.75, 6.99], [-4.46, 6.22, 7.78], [-2.42, 8.97, 7.78], [-1.4, 7.33, 8.45], [-0.9, 10.08, 8.45], [-3.2, 8.84, 9.57], [-3.68, 6.09, 9.57], [-4.61, 9.99, 10.28], [-2.27, 7.24, 10.28], [-1.4, 5.65, 11.04], [-0.9, 8.4, 11.04], [-3.2, 7.18, 12.05], [-3.68, 9.92, 12.05], [-4.59, 8.34, 12.82], [-2.29, 5.59, 12.82], [-1.39, 9.49, 13.58], [-0.9, 6.75, 13.58], [-3.2, 5.51, 14.58], [-3.68, 8.26, 14.58], [-4.59, 6.67, 15.35], [-2.29, 9.42, 15.35], [-1.39, 7.83, 16.11], [-0.9, 10.57, 16.11], [-3.2, 9.34, 17.11], [-3.68, 6.59, 17.11], [-4.59, 10.5, 17.87], [-2.29, 7.75, 17.87], [-1.39, 6.16, 18.64], [-0.9, 8.91, 18.64], [-3.2, 7.67, 19.63], [-3.68, 10.42, 19.63], [-4.59, 8.83, 20.4], [-2.29, 6.08, 20.4], [-1.41, 9.96, 21.1], [-0.86, 7.2, 21.15], [-3.16, 6.01, 22.19], [-3.71, 8.74, 22.16], [-4.61, 7.13, 22.88], [-2.29, 9.87, 22.82], [-1.53, 8.17, 23.53], [-0.92, 5.54, 23.82], [-3.06, 9.88, 24.61], [-3.86, 7.03, 24.73], [-0.25, 10.81, 25.38], [-2.39, 8.13, 25.28], [-1.85, 6.57, 26.37], [-0.93, 9.1, 25.89], [-7.79, 10.5, 6.99], [-3.68, 13.25, 6.99], [-4.46, 11.71, 7.78], [-7.01, 8.97, 7.78], [-5.99, 7.33, 8.45], [-5.48, 10.08, 8.45], [-3.2, 14.34, 9.57], [-3.68, 11.59, 9.57], [-4.61, 15.49, 10.28], [-2.27, 12.74, 10.28], [-1.4, 11.15, 11.04], [-5.48, 8.4, 11.04], [-3.2, 12.67, 12.05], [-8.27, 9.92, 12.05], [-4.59, 13.83, 12.82], [-2.29, 11.08, 12.82], [-5.97, 9.49, 13.58], [-5.49, 6.75, 13.58], [-3.2, 11.0, 14.58], [-3.68, 13.75, 14.58], [-4.59, 12.16, 15.35], [-6.88, 9.42, 15.35], [-5.97, 7.83, 16.11], [-5.49, 10.57, 16.11], [-7.78, 9.34, 17.11], [-3.68, 12.09, 17.11], [-4.59, 15.99, 17.87], [-2.29, 13.24, 17.87], [-1.39, 11.66, 18.64], [-5.49, 8.91, 18.64], [-3.2, 13.17, 19.63], [-8.27, 10.42, 19.63], [-4.59, 14.32, 20.4], [-2.29, 11.58, 20.4], [-5.97, 10.01, 21.19], [-5.49, 7.22, 21.14], [-3.21, 11.5, 22.16], [-3.69, 14.32, 22.18], [-4.56, 12.72, 22.92], [-6.87, 9.96, 22.96], [-5.97, 8.35, 23.59], [-0.86, 10.96, 23.53], [-7.71, 9.89, 24.84], [-3.6, 12.72, 24.63], [-4.4, 11.06, 25.35], [-6.61, 8.28, 25.44], [-1.61, 12.0, 25.98], [-5.1, 9.42, 25.95], [1.38, 5.0, 6.99], [0.91, 2.26, 6.99], [0.13, 0.72, 7.78], [2.16, 3.47, 7.78], [-5.99, 12.83, 8.45], [3.69, 4.58, 8.45], [1.39, 3.35, 9.57], [-8.27, 11.59, 9.57], [-0.02, 4.5, 10.28], [-6.86, 12.74, 10.28], [-5.98, 11.15, 11.04], [-5.48, 13.89, 11.04], [1.39, 1.68, 12.05], [0.9, 4.43, 12.05], [-0.0, 2.84, 12.82], [-6.88, 11.08, 12.82], [3.2, 4.0, 13.58], [-5.49, 12.24, 13.58], [-7.78, 11.0, 14.58], [0.9, 2.76, 14.58], [-0.0, 1.17, 15.35], [2.29, 3.92, 15.35], [-5.97, 13.32, 16.11], [3.68, 5.08, 16.11], [1.39, 3.84, 17.11], [0.9, 1.1, 17.11], [0.0, 5.0, 17.87], [-6.88, 13.24, 17.87], [-5.97, 11.66, 18.64], [-5.49, 14.4, 18.64], [1.39, 2.18, 19.63], [0.9, 4.92, 19.63], [0.0, 3.33, 20.4], [-6.88, 11.58, 20.4], [3.19, 4.49, 21.21], [-5.51, 12.77, 21.2], [-7.78, 11.53, 22.19], [0.91, 3.28, 22.23], [0.02, 1.68, 22.98], [2.29, 4.42, 22.99], [-5.93, 13.88, 23.82], [-5.5, 11.17, 23.73], [1.37, 4.32, 24.94], [1.04, 1.55, 24.77], [4.57, 5.51, 25.52], [-6.77, 13.71, 25.59], [-5.3, 12.39, 26.5], [-5.37, 14.95, 26.49], [-3.21, 5.0, 6.99], [0.91, 7.75, 6.99], [0.13, 6.22, 7.78], [-2.42, 3.47, 7.78], [-1.4, 1.84, 8.45], [-0.9, 4.58, 8.45], [1.39, 8.84, 9.57], [0.9, 6.09, 9.57], [-0.02, 9.99, 10.28], [2.31, 7.24, 10.28], [3.19, 5.65, 11.04], [-0.9, 2.9, 11.04], [1.39, 7.18, 12.05], [-3.68, 4.43, 12.05], [0.0, 8.34, 12.82], [2.29, 5.59, 12.82], [-1.39, 4.0, 13.58], [-0.9, 1.25, 13.58], [1.39, 5.51, 14.58], [0.9, 8.26, 14.58], [0.0, 6.67, 15.35], [-2.29, 3.92, 15.35], [-1.39, 2.33, 16.11], [-0.9, 5.08, 16.11], [-3.2, 3.84, 17.11], [0.9, 6.59, 17.11], [0.0, 10.5, 17.87], [2.29, 7.75, 17.87], [3.2, 6.16, 18.64], [-0.9, 3.41, 18.64], [1.39, 7.67, 19.63], [-3.68, 4.92, 19.63], [0.0, 8.83, 20.4], [2.29, 6.08, 20.4], [-1.38, 4.48, 21.21], [-0.91, 1.75, 21.22], [1.4, 6.0, 22.23], [0.89, 8.74, 22.21], [-0.01, 7.12, 22.94], [-2.31, 4.4, 22.97], [-1.36, 2.84, 23.79], [3.7, 5.57, 23.75], [-3.22, 4.32, 24.77], [0.82, 7.08, 24.82], [-0.11, 5.48, 25.62], [2.29, 8.2, 25.52], [3.31, 6.76, 26.19], [-1.33, 4.12, 26.59], [3.78, 4.8, 50.61], [-1.62, 3.54, 50.6], [1.08, 4.17, 50.08], [-2.37, 5.55, 48.61], [0.48, 6.31, 48.41], [1.67, 2.04, 48.41], [3.37, 6.92, 48.61], [1.08, 4.17, 46.42], [-1.74, 3.45, 46.52], [3.9, 4.9, 46.52], [1.63, 2.15, 44.43], [0.53, 6.2, 44.44], [3.37, 6.92, 44.43], [1.08, 4.18, 42.4], [3.92, 4.89, 42.41], [-1.76, 3.46, 42.41], [-6.95, 11.04, 42.43], [3.37, 6.92, 40.38], [0.49, 6.27, 40.39], [1.66, 2.08, 40.4], [-1.78, 3.45, 38.31], [3.94, 4.89, 38.31], [-0.06, 8.3, 38.32], [3.37, 6.92, 36.28], [1.68, 2.09, 36.3], [0.48, 6.26, 36.3], [-4.65, 13.79, 36.3], [-6.95, 11.04, 34.27], [3.97, 4.82, 34.27], [-1.81, 3.52, 34.27], [0.53, 6.28, 32.27], [1.64, 2.05, 32.26], [-4.71, 13.73, 32.2], [0.01, 8.33, 30.22], [-1.71, 3.5, 30.27], [3.88, 4.79, 30.22], [1.08, 4.18, 30.28], [-2.02, 5.51, 28.21], [1.36, 2.11, 28.27], [0.78, 6.26, 28.3], [-3.1, 7.55, 50.61], [-3.91, 11.78, 50.6], [-1.22, 12.42, 50.08], [-4.66, 13.79, 48.61], [-6.4, 9.05, 48.41], [-0.63, 10.28, 48.41], [-3.51, 9.67, 48.61], [-1.21, 12.42, 46.42], [-4.03, 11.69, 46.52], [-2.98, 7.64, 46.52], [-0.66, 10.39, 44.43], [-6.35, 8.95, 44.44], [-3.51, 9.67, 44.43], [-1.22, 12.42, 42.4], [-2.96, 7.64, 42.41], [-4.06, 11.7, 42.41], [-0.07, 8.29, 42.43], [-3.51, 9.67, 40.38], [-6.39, 9.02, 40.39], [-0.63, 10.32, 40.4], [-4.07, 11.7, 38.31], [-2.94, 7.64, 38.31], [-6.94, 11.04, 38.32], [-3.51, 9.67, 36.28], [-0.62, 10.33, 36.3], [-6.4, 9.01, 36.3], [-2.36, 5.55, 36.3], [-0.07, 8.29, 34.27], [-2.91, 7.57, 34.27], [-4.11, 11.77, 34.27], [-6.45, 8.98, 32.23], [-0.57, 10.36, 32.25], [-2.31, 5.6, 32.2], [-7.03, 11.01, 30.19], [-4.17, 11.67, 30.15], [-2.81, 7.62, 30.1], [-5.78, 6.94, 30.24], [-4.97, 13.68, 28.23], [-0.24, 10.49, 28.37], [-6.78, 8.86, 28.31]], "relaxed_positions_A": [[-3.21, 10.5, 6.99], [-3.68, 7.75, 6.99], [-4.46, 6.22, 7.78], [-2.42, 8.97, 7.78], [-1.4, 7.33, 8.45], [-0.9, 10.08, 8.45], [-3.2, 8.84, 9.57], [-3.68, 6.09, 9.57], [-4.61, 9.99, 10.28], [-2.27, 7.24, 10.28], [-1.4, 5.65, 11.04], [-0.9, 8.4, 11.04], [-3.2, 7.18, 12.05], [-3.68, 9.92, 12.05], [-4.59, 8.34, 12.82], [-2.29, 5.59, 12.82], [-1.39, 9.49, 13.58], [-0.9, 6.75, 13.58], [-3.2, 5.51, 14.58], [-3.68, 8.26, 14.58], [-4.59, 6.67, 15.35], [-2.29, 9.42, 15.35], [-1.39, 7.83, 16.11], [-0.9, 10.57, 16.11], [-3.2, 9.34, 17.11], [-3.68, 6.59, 17.11], [-4.59, 10.5, 17.87], [-2.29, 7.75, 17.87], [-1.39, 6.16, 18.64], [-0.9, 8.91, 18.64], [-3.2, 7.67, 19.63], [-3.68, 10.42, 19.63], [-4.59, 8.83, 20.4], [-2.29, 6.08, 20.4], [-1.42, 9.95, 21.09], [-0.85, 7.19, 21.13], [-3.16, 6.01, 22.18], [-3.72, 8.74, 22.15], [-4.61, 7.13, 22.89], [-2.29, 9.86, 22.84], [-1.55, 8.15, 23.52], [-0.91, 5.52, 23.8], [-3.05, 9.89, 24.62], [-3.85, 7.03, 24.72], [-0.23, 10.8, 25.38], [-2.39, 8.13, 25.31], [-1.85, 6.56, 26.36], [-0.88, 9.07, 25.85], [-7.79, 10.5, 6.99], [-3.68, 13.25, 6.99], [-4.46, 11.71, 7.78], [-7.01, 8.97, 7.78], [-5.99, 7.33, 8.45], [-5.48, 10.08, 8.45], [-3.2, 14.34, 9.57], [-3.68, 11.59, 9.57], [-4.61, 15.49, 10.28], [-2.27, 12.74, 10.28], [-1.4, 11.15, 11.04], [-5.48, 8.4, 11.04], [-3.2, 12.67, 12.05], [-8.27, 9.92, 12.05], [-4.59, 13.83, 12.82], [-2.29, 11.08, 12.82], [-5.97, 9.49, 13.58], [-5.49, 6.75, 13.58], [-3.2, 11.0, 14.58], [-3.68, 13.75, 14.58], [-4.59, 12.16, 15.35], [-6.88, 9.42, 15.35], [-5.97, 7.83, 16.11], [-5.49, 10.57, 16.11], [-7.78, 9.34, 17.11], [-3.68, 12.09, 17.11], [-4.59, 15.99, 17.87], [-2.29, 13.24, 17.87], [-1.39, 11.66, 18.64], [-5.49, 8.91, 18.64], [-3.2, 13.17, 19.63], [-8.27, 10.42, 19.63], [-4.59, 14.32, 20.4], [-2.29, 11.58, 20.4], [-5.97, 10.01, 21.18], [-5.47, 7.21, 21.12], [-3.2, 11.5, 22.15], [-3.69, 14.32, 22.17], [-4.56, 12.72, 22.93], [-6.87, 9.97, 22.97], [-5.98, 8.33, 23.58], [-0.84, 10.95, 23.51], [-7.7, 9.89, 24.83], [-3.61, 12.72, 24.62], [-4.39, 11.06, 25.38], [-6.62, 8.27, 25.44], [-1.62, 11.98, 25.94], [-5.11, 9.4, 25.9], [1.38, 5.0, 6.99], [0.91, 2.26, 6.99], [0.13, 0.72, 7.78], [2.16, 3.47, 7.78], [-5.99, 12.83, 8.45], [3.69, 4.58, 8.45], [1.39, 3.35, 9.57], [-8.27, 11.59, 9.57], [-0.02, 4.5, 10.28], [-6.86, 12.74, 10.28], [-5.98, 11.15, 11.04], [-5.48, 13.89, 11.04], [1.39, 1.68, 12.05], [0.9, 4.43, 12.05], [0.0, 2.84, 12.82], [-6.88, 11.08, 12.82], [3.2, 4.0, 13.58], [-5.49, 12.24, 13.58], [-7.78, 11.0, 14.58], [0.9, 2.76, 14.58], [0.0, 1.17, 15.35], [2.29, 3.92, 15.35], [-5.97, 13.32, 16.11], [3.68, 5.08, 16.11], [1.39, 3.84, 17.11], [0.9, 1.1, 17.11], [0.0, 5.0, 17.87], [-6.88, 13.24, 17.87], [-5.97, 11.66, 18.64], [-5.49, 14.4, 18.64], [1.39, 2.18, 19.63], [0.9, 4.92, 19.63], [0.0, 3.33, 20.4], [-6.88, 11.58, 20.4], [3.18, 4.49, 21.2], [-5.5, 12.76, 21.18], [-7.78, 11.54, 22.18], [0.9, 3.28, 22.22], [0.02, 1.68, 23.0], [2.29, 4.43, 23.02], [-5.94, 13.87, 23.81], [-5.48, 11.17, 23.73], [1.37, 4.31, 24.92], [1.05, 1.55, 24.76], [4.59, 5.52, 25.55], [-6.76, 13.7, 25.6], [-5.3, 12.4, 26.49], [-5.35, 14.93, 26.47], [-3.21, 5.0, 6.99], [0.91, 7.75, 6.99], [0.13, 6.22, 7.78], [-2.42, 3.47, 7.78], [-1.4, 1.84, 8.45], [-0.9, 4.58, 8.45], [1.39, 8.84, 9.57], [0.9, 6.09, 9.57], [-0.02, 9.99, 10.28], [2.31, 7.24, 10.28], [3.19, 5.65, 11.04], [-0.9, 2.9, 11.04], [1.39, 7.18, 12.05], [-3.68, 4.43, 12.05], [0.0, 8.34, 12.82], [2.29, 5.59, 12.82], [-1.39, 4.0, 13.58], [-0.9, 1.25, 13.58], [1.39, 5.51, 14.58], [0.9, 8.26, 14.58], [0.0, 6.67, 15.35], [-2.29, 3.92, 15.35], [-1.39, 2.33, 16.11], [-0.9, 5.08, 16.11], [-3.2, 3.84, 17.11], [0.9, 6.59, 17.11], [0.0, 10.5, 17.87], [2.29, 7.75, 17.87], [3.2, 6.16, 18.64], [-0.9, 3.41, 18.64], [1.39, 7.67, 19.63], [-3.68, 4.92, 19.63], [0.0, 8.83, 20.4], [2.29, 6.08, 20.4], [-1.39, 4.48, 21.19], [-0.9, 1.75, 21.2], [1.4, 6.0, 22.22], [0.88, 8.74, 22.2], [-0.01, 7.12, 22.96], [-2.31, 4.4, 22.98], [-1.37, 2.83, 23.79], [3.72, 5.56, 23.75], [-3.21, 4.32, 24.75], [0.82, 7.07, 24.8], [-0.11, 5.47, 25.62], [2.26, 8.19, 25.55], [3.31, 6.75, 26.16], [-1.35, 4.12, 26.58], [3.77, 4.81, 50.63], [-1.63, 3.54, 50.63], [1.07, 4.18, 50.11], [-2.38, 5.55, 48.63], [0.47, 6.31, 48.43], [1.66, 2.04, 48.43], [3.36, 6.93, 48.63], [1.07, 4.18, 46.44], [-1.75, 3.45, 46.54], [3.89, 4.9, 46.54], [1.62, 2.15, 44.46], [0.52, 6.2, 44.46], [3.36, 6.92, 44.46], [1.07, 4.18, 42.42], [3.91, 4.89, 42.43], [-1.77, 3.46, 42.43], [-6.96, 11.04, 42.45], [3.36, 6.92, 40.41], [0.48, 6.27, 40.42], [1.66, 2.08, 40.42], [-1.78, 3.46, 38.34], [3.93, 4.9, 38.33], [-0.07, 8.3, 38.34], [3.36, 6.92, 36.31], [1.67, 2.09, 36.32], [0.48, 6.27, 36.32], [-4.66, 13.8, 36.33], [-6.95, 11.05, 34.3], [3.96, 4.83, 34.29], [-1.82, 3.53, 34.3], [0.5, 6.29, 32.26], [1.64, 2.06, 32.25], [-4.7, 13.74, 32.23], [-0.0, 8.33, 30.22], [-1.73, 3.52, 30.28], [3.88, 4.78, 30.23], [1.07, 4.18, 30.28], [-2.05, 5.51, 28.21], [1.36, 2.12, 28.27], [0.76, 6.26, 28.29], [-3.11, 7.56, 50.63], [-3.92, 11.79, 50.63], [-1.22, 12.42, 50.11], [-4.67, 13.79, 48.63], [-6.41, 9.06, 48.43], [-0.63, 10.29, 48.43], [-3.52, 9.67, 48.63], [-1.22, 12.42, 46.44], [-4.04, 11.7, 46.54], [-2.99, 7.65, 46.54], [-0.67, 10.4, 44.46], [-6.36, 8.95, 44.46], [-3.52, 9.67, 44.46], [-1.22, 12.42, 42.42], [-2.97, 7.64, 42.43], [-4.07, 11.71, 42.43], [-0.08, 8.3, 42.45], [-3.52, 9.67, 40.41], [-6.39, 9.02, 40.42], [-0.64, 10.33, 40.42], [-4.08, 11.7, 38.34], [-2.95, 7.64, 38.33], [-6.95, 11.05, 38.34], [-3.52, 9.67, 36.31], [-0.63, 10.33, 36.32], [-6.4, 9.01, 36.32], [-2.37, 5.55, 36.33], [-0.07, 8.3, 34.3], [-2.92, 7.57, 34.29], [-4.11, 11.77, 34.3], [-6.44, 8.99, 32.24], [-0.59, 10.37, 32.25], [-2.33, 5.6, 32.23], [-7.04, 11.01, 30.21], [-4.17, 11.66, 30.15], [-2.83, 7.62, 30.1], [-5.79, 6.94, 30.25], [-4.95, 13.69, 28.23], [-0.27, 10.49, 28.36], [-6.77, 8.87, 28.31]], "largest_force_eV_per_A": 0.075}, "notes_on_the_results": {"warnings": ["r²SCAN all but closes Sc₂Te₃'s gap, so its edges are less sure."]}, "run_times": ["structure search with the learned potential PET-MAD and D3 (272 atoms): 703 s on 16 vCPUs (AMD EPYC).", "r²SCAN+rVV10 potentials and edges of a bulk crystal in our DFT code, 2 runs (6 to 20 atoms): 3 to 26 s each on 16 vCPUs (AMD EPYC, Intel Xeon).", "HSE06 band edges of a bulk crystal in our DFT code (6 atoms): 5 s on 16 vCPUs (Intel Xeon).", "HSE06 band edges of a bulk crystal in our DFT code (20 atoms): 36 s on 60 vCPUs (AMD EPYC).", "r²SCAN+rVV10 relaxation of a slab in our DFT code, 3 runs (80 to 272 atoms): 123 to 1,827 s each on 16 vCPUs (Intel Xeon).", "r²SCAN+rVV10 single point of a slab in our DFT code, 3 runs (80 to 272 atoms): 117 to 455 s each on 16 vCPUs (AMD EPYC, Intel Xeon)."]}